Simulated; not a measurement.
{"formula": "Ba2GeS3F2", "space_group": "Pnma", "property": "elastic stiffness", "method": {"name": "r²SCAN, from the stresses under strains of about 1% with the atoms relaxed, at 0 K", "program": "dft", "known_error": "In our tests of r²SCAN on semiconductors and insulators without moments, the bulk modulus was typically 6% from the measured one (167 crystals), and the shear modulus 4%, mostly too high (57)."}, "notes": ["The constants are the independent ones, in Voigt's notation, with x along a and y in the plane of a and b.", "The first three moduli are a polycrystal's, as Hill's means of Reuss's and Voigt's bounds, and they give the sound speeds and the Debye temperature. The hydrostatic bulk modulus is a single crystal's, in the limit of zero pressure. The minimum conductivity is Cahill's estimate of what vibrations alone would carry in the same solid fully disordered, at high temperature, and isn't the crystal's.", "An elastically stable crystal can still have unstable vibrations.", "The remaining notes are on the crystal's structure and ground state.", "The gap in r²SCAN is typically 20 to 30% too narrow, by our tests."], "structure": {"cell": {"a": 6.12, "b": 18.855, "c": 6.389}, "sites": [["Ba", "8d", 0.2467, 0.0786, 0.0035], ["Ge", "4c", 0.3378, 0.25, 0.4035], ["S", "4c", 0.2163, 0.25, 0.0664], ["S", "8d", 0.2451, 0.1458, 0.5197], ["F", "8d", 0.0011, 0.0014, 0.7472]], "relaxed_in": "r²SCAN", "starting_structure": "a guess, made by putting other elements into another crystal's structure, and relaxing or resizing it with learned potentials"}, "values": {"bulk_modulus_GPa": 45.5, "shear_modulus_GPa": 24.3, "young_modulus_GPa": 61.9, "poisson_ratio": 0.27, "elastically_stable": true, "elastic_constants_GPa": {"C11": 84.9, "C12": 35.5, "C13": 22.1, "C22": 87.7, "C23": 35.9, "C33": 60.9, "C44": 23.2, "C55": 23.8, "C66": 30.3}, "density_g_per_cm3": 4.34, "hydrostatic_bulk_modulus_GPa": 44.3, "bulk_modulus_bounds_GPa": [44.3, 46.7], "shear_modulus_bounds_GPa": [23.9, 24.8], "universal_anisotropy_index": 0.25, "bulk_over_shear_modulus": 1.87, "young_moduli_along_x_y_z_GPa": [69.3, 60.0, 45.4], "linear_compressibilities_along_x_y_z_per_TPa": [7.19, 3.74, 11.6], "longitudinal_sound_speed_km_per_s": 4.24, "transverse_sound_speed_km_per_s": 2.37, "mean_sound_speed_km_per_s": 2.64, "debye_temperature_K": 276, "minimum_lattice_thermal_conductivity_W_per_m_K": 0.62}, "ground_state": {"method": "r²SCAN", "program": "dft", "energy_above_hull_meV_per_atom": 0, "magnetic_order": "none"}, "run_times": {"this_property": ["r²SCAN relaxation in a fixed cell for the elastic constants, 7 runs (32 atoms, 32 k-points): from 20 s (3 steps) to 46 s (6 steps) on 16 vCPUs (AMD EPYC), summing to 4.4 min."]}}